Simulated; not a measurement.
{"formula": "SrAg", "space_group": "Cmcm", "property": "orbital make-up of the electronic states", "method": {"name": "r²SCAN, with Löwdin's projections of the states", "program": "our DFT code", "known_error": "In our tests on 61 crystals, our DFT code and VASP agreed within 0.05 eV on a centre and 1 point on a share nine times in ten, but another choice of orbitals often changes a share by 10 to 60% of itself, and typically moves a centre by 0.1 eV, or by 0.3 for an early metal's d and 0.7 for a metal's p."}, "notes": ["Our DFT code projects the states on free atoms' orbitals, made orthogonal by Löwdin's method, and our own script averages over energy, so counts and shares are approximate.", "A shell's centre is the mean energy of the middle 80% of its filled states, over all its element's atoms, and its marks are the means around their 10% and 90% points. Its count includes its share of the bonds, so a formally empty shell has one too.", "Energies are from the Fermi level, and states are counted down to −12 eV. A shell may have gaps between its marks, so its centre is a mean and needn't be a level. Weight in a distant band can pull a mark far out, and the centre too.", "Densities of states are of both spins, and are converged to about 5%, except beside narrow peaks and in dips. Those at the Fermi level are averaged over about 0.1 eV, so beside a steep edge they take in its tail.", "The rest of the states lies in shells that aren't named, such as most elements' outer s, or in no orbital, as between the atoms. Most metals' empty p shells aren't projected on, so their neighbours' counts and shares take in part of that weight.", "The empty d shell of Sr is projected on for the shares, and not for the counts.", "The d shell of Sr is wide enough to take in part of the neighbours' states, so its weight at the Fermi level can be too high."], "values": {"filled_shells": {"Ag 4d": {"electrons_per_atom": 9.9, "centre_eV": -5.03, "lower_mark_eV": -5.5, "upper_mark_eV": -4.5}}, "states_at_the_fermi_level_per_eV_per_atom": 0.61, "mean_states_per_eV_per_atom_in_ranges_from_the_fermi_level": {"−1.5 to 0 eV": 0.34, "−0.3 to 0 eV": 0.53, "0 to 0.3 eV": 0.6, "0 to 1.5 eV": 0.88}, "shares_at_the_fermi_level_percent": {"Sr 4d": 60, "Ag 4d": 2, "the rest": 38}, "states_at_the_fermi_level_per_eV_per_atom_of_its_element": {"Sr 4d": 0.73, "Ag 4d": 0.028}}, "structure": {"cell": {"a": 4.459, "b": 11.905, "c": 4.769}, "sites": [["Sr", "4c", 0, 0.1399, 0.25], ["Ag", "4c", 0, 0.4317, 0.25]], "relaxed_in": "r²SCAN", "starting_structure": "a guess, made by putting other elements into another crystal's structure, and relaxing or resizing it with learned potentials"}, "ground_state": {"method": "r²SCAN", "program": "our DFT code", "energy_above_hull_meV_per_atom": 0, "magnetic_order": "none"}, "notes_on_the_results": {"notes": ["Within 1.5 eV of the Fermi level the density of states, per eV and atom and averaged over about 0.1 eV, is highest (1.17) at +1.30 eV. Within 1.5 eV of the Fermi level it is lowest (0.15) at −1.25 eV."]}, "run_times": {"this_property": ["Our DFT code, r²SCAN single point with density of states, 2 runs (4 atoms, 648 k-points, 3,584-point k-mesh for the density of states): 15 to 20 s each on 16 vCPUs (AMD EPYC).", "Of these, the runs added for the analysis of the shells (methods run: r²SCAN) used 5.3 vCPU-minutes.", "Of these, the runs added for the analysis of the Fermi level (methods run: r²SCAN) used 4.0 vCPU-minutes.", "A calculation may also rest on runs that weren't added for it."]}}